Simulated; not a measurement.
{"material": "P-62m TaN(10-10) on R-3c Ga₂O₃(0001)", "family": "metals on semiconductors and insulators", "design": {"substrate": "Ga2O3 R-3c", "film": "TaN", "fit": 1}, "method": "One abrupt interface between two stoichiometric slabs in vacuum, at 0 K, with the film strained to the substrate. Indices are on the axes of each space group's standard setting. Each crystal was relaxed beforehand in r²SCAN+rVV10 in VASP. The learned potential PET-MAD ranked its faces and endings, and with D3 chose the arrangement, and but for magnetic metals and some other magnets set the film's thinning and inner displacements and each slab's far face, which DFT holds as they are. r²SCAN+rVV10 in our DFT code (PAW, 480 eV, dipole correction) relaxed up to 6 Å on each side of the interface, and the same atoms of each slab alone, for up to three pairs of endings. The values are those of the pair with the highest work of separation less the cost of its two cuts, which is the potential's less what the bare slabs gain in DFT. Band edges are those of the unstrained bulk crystals in HSE06, plus any spin–orbit shift from r²SCAN in VASP, lined up by the atoms' potentials in each slab's middle, and followed to the interface along any field there.", "check_against_measurements": {"summary": "The barriers were compared with published measurements on 249 pairs, whatever face was measured and with a pair's two barriers related by its measured gap, and were 0.45 eV off for electrons and 0.53 for holes (root mean square), with the largest misses on wide gaps. Their differences between two substrates under one metal beat predicting none, though for electrons only narrowly without the gaps of over 5 eV, but those between two metals on one substrate didn't: they were 0.44 eV off against 0.38, though 70% of those measured at 0.2 eV or more had the right sign. The works were compared with those of 62 pairs, mostly from liquid drops on ceramics or glass and then raised by 28% (the median by which the solid metals' calculated surface energies exceed their liquids' measured surface tensions), and were 0.76 J/m² too high on average, most of all on nitrides, SiC and diamond, and their differences were worse than predicting none (1.04 against 0.54 J/m²). The dipole is unchecked. Where two metals' barriers were calculated to differ by 0.65 eV or more, the measured difference was typically a third of that, so a ranking of metals is the calculation's, and may not hold in real contacts. The 25 electron barriers that were calculated at 0.6 eV or less, with 1.5 eV or more for holes, were 0.5 eV too low on average. About a fifth of the library was added after this comparison: most of its magnets, ordered alloys and semimetals, every crystal of over 24 atoms, and those with Pr, Nd or a noble gas. Eleven electron barriers with those metals, seven of them Cr's, were then 0.77 eV off, or 0.43 without Cr on BN, which was 2.2 eV too low. Three more were stopped unfinished.", "properties": {"electron barrier": {"bar": "missed, with an error in a change of substrate of 0.63 eV, against a bar of 0.40 and 1.31 for predicting no change", "least_change_taken_as_resolved": "0.65 eV"}, "hole barrier": {"bar": "missed, with an error in a change of substrate of 0.80 eV, against a bar of 0.40 and 1.71 for predicting no change", "least_change_taken_as_resolved": "0.8 eV"}}, "failed": {"a barrier's change between two metals on one substrate": "an error of 0.44 eV, against a bar of 0.40 and 0.38 for predicting no change", "work of separation": "an error in a change of 1.04 J/m², against a bar of 0.45 and 0.54 for predicting no change"}}, "known_limit": "Against measurements of liquid metals on crystals with a gap, this method's works of separation did worse than predicting no change. They are those of ideal, clean faces, and can be many times the measured ones, above all on diamond, SiC and nitrides. Our DFT code often warns that a k-mesh, which is shifted off Γ, lacks the crystal's symmetry. For 107 bulk crystals with that warning, the HSE06 gaps were within 0.1 eV of VASP's. Its effect on the slabs is untested.", "warnings": ["Nothing tests how far the two crystals would react in time, or whether this interface could be grown. Other faces, endings or oxygen contents can give very different values."], "caution": "Some of these results are doubtful; see the notes after them.", "substrate": {"formula": "Ga2O3", "space_group": "R-3c", "lattice_lengths_A": [4.985, 4.985, 13.421], "face": "(0001)", "cells_in_the_ending": 1, "outer_planes_before_relaxing": "Ga, O₃ at 0.8 Å, Ga at 1.6 Å, Ga at 2.2 Å", "on_the_relaxed_bare_face": "each element's outermost atom lies at a depth of 0.0 Å for Ga and 0.1 Å for O", "hse06_gap_eV": 4.63, "r2scan_rvv10_gap_without_spin_orbit_coupling_eV": 3.53, "spin_orbit_coupling_included": true, "bare_ionisation_energy_eV": 7.95, "bare_electron_affinity_eV": 3.31}, "film": {"formula": "TaN", "space_group": "P-62m", "lattice_lengths_A": [5.193, 5.193, 2.905], "face": "(10-10)", "cells_in_the_ending": 1, "outer_planes_before_relaxing": "TaN, TaN at 1.6 Å, TaN at 2.9 Å", "on_the_relaxed_bare_face": "each element's outermost atom lies at a depth of 0.0 Å for Ta and 0.1 Å for N", "note": "The lattice lengths are the unstrained crystal's, and the bare levels the strained film's.", "bare_work_function_eV": 3.81}, "fit": "3 cells of TaN(10-10) on 2 of Ga₂O₃(0001), with [1-210] along [1-210], in 43.1 Å² and 134 atoms; the film is strained by −0.9% and −4.0% in the plane and +2.3% along its normal", "values": {"electron_barrier_eV": 0.4, "hole_barrier_eV": 4.23, "work_of_separation_J_per_m2": 2.89, "shortest_distance_across_A": 1.93, "interface_dipole_eV": 0.09}, "standard_errors": {}, "definitions": {"electron_barrier_eV": "The substrate's conduction edge less the Fermi level.", "hole_barrier_eV": "The Fermi level less the substrate's valence edge.", "work_of_separation_J_per_m2": "The energy to part the interface into two relaxed slabs, with the film still strained.", "shortest_distance_across_A": "The shortest distance between an atom of the substrate and one of the film.", "interface_dipole_eV": "How far joining raises the film's levels against the substrate's, from where a common vacuum level puts them."}, "search": ["the learned potential PET-MAD, with D3's dispersion, relaxed 64 placings of 3 pairs of endings, and has a work of separation of 2.98 J/m² for this one", "Ga₂O₃ ends, before relaxing and in one cell of its face, in Ga, O₃ at 0.8 Å, Ga at 1.6 Å, Ga at 2.2 Å", "TaN ends, before relaxing and in one cell of its face, in TaN, TaN at 1.6 Å, TaN at 2.9 Å"], "other_endings": ["in the same DFT with TaN ending in TaN, TaN at 1.4 Å, TaN at 3.0 Å, which ranks 0.46 J/m² behind: electron barrier −0.36 eV, hole barrier 4.99 eV, dipole +1.71 eV and work of separation 2.35 J/m², with a bare work function of 4.67 eV for TaN and N–Ga nearest across (its joined cell's furthest atom, of Ga, moved 1.18 Å; less sure, for charge in r²SCAN's own bands, a negative barrier and the start of a reaction or of mixing)", "in the same DFT with TaN ending in TaN, TaN at 1.8 Å, which ranks 0.80 J/m² behind: electron barrier 0.89 eV, hole barrier 3.75 eV, dipole +0.52 eV and work of separation 2.19 J/m², with a bare work function of 4.72 eV for TaN and N–Ga nearest across (its joined cell's furthest atom, of O, moved 0.56 Å)"], "bonding": "shortest distance across 1.93 Å (N–Ga, the film's atom first); contacts within 1.17 times their covalent radii and 0.7 Å of both atoms' shortest: N–Ga 7.0 per nm² at 1.93–2.06 Å, Ta–O 7.0 per nm² at 1.94–2.07 Å, Ta–Ga 2.3 per nm² at 2.67 Å", "structure": {"cell_A": [[4.985, 0.0, 0.0], [0.0, 8.635, 0.0], [0.0, 0.0, 44.8]], "symbols": "Ga O O O Ga Ga O O O Ga Ga O O O Ga Ga O O O Ga Ga O O O Ga Ga O O O Ga Ga O O O Ga Ga O O O Ga Ga O O O Ga Ga O O O Ga Ga O O O Ga Ga O O O Ga Ga O O O Ga Ga O O O Ga Ga O O O Ga Ga O O O Ga Ta N N Ta Ta N Ta N N Ta Ta N Ta N N Ta Ta N Ta N N Ta Ta N Ta N N Ta Ta N Ta N N Ta Ta N Ta N N Ta Ta N Ta N N Ta Ta N Ta N N Ta Ta N", "substrate_atoms": 80, "positions_from_the_learned_potential_A": [[4.99, 2.88, 7.25], [1.77, 2.94, 7.38], [4.05, 4.38, 7.38], [4.15, 1.32, 7.39], [2.49, 1.44, 8.27], [2.49, 4.32, 8.63], [3.26, 2.78, 9.62], [0.95, 1.43, 9.62], [3.27, 0.11, 9.62], [4.98, 2.88, 10.48], [2.49, 1.44, 11.04], [4.23, 1.57, 11.87], [1.51, 2.88, 11.87], [4.23, 4.19, 11.87], [2.49, 4.32, 12.7], [4.99, 2.88, 13.29], [0.76, 1.31, 14.11], [0.98, 4.32, 14.11], [3.25, 3.01, 14.11], [2.49, 1.44, 14.94], [2.49, 4.32, 15.52], [1.74, 0.13, 16.35], [4.01, 1.44, 16.35], [1.74, 2.75, 16.35], [4.99, 2.88, 17.17], [2.49, 1.44, 17.76], [0.74, 4.19, 18.63], [3.47, 2.88, 18.64], [0.75, 1.58, 18.63], [2.48, 4.33, 19.4], [4.98, 2.89, 20.01], [1.76, 3.02, 20.87], [4.05, 4.35, 20.95], [4.14, 1.38, 20.95], [2.4, 1.41, 21.66], [2.59, 4.39, 22.25], [3.33, 2.96, 23.48], [1.02, 1.38, 22.94], [3.39, 0.25, 23.39], [0.31, 2.91, 23.55], [2.49, 7.2, 7.25], [4.26, 7.26, 7.38], [1.55, 0.06, 7.38], [1.66, 5.63, 7.39], [4.98, 5.76, 8.27], [4.98, 0.0, 8.63], [0.77, 7.09, 9.62], [3.44, 5.75, 9.62], [0.78, 4.42, 9.62], [2.49, 7.2, 10.48], [4.99, 5.76, 11.04], [1.74, 5.89, 11.87], [4.01, 7.2, 11.87], [1.74, 8.51, 11.87], [4.99, 8.64, 12.7], [2.49, 7.2, 13.29], [3.25, 5.63, 14.11], [3.47, 8.64, 14.11], [0.76, 7.33, 14.11], [4.99, 5.76, 14.94], [4.99, 8.64, 15.52], [4.23, 4.45, 16.35], [1.51, 5.76, 16.35], [4.23, 7.07, 16.35], [2.49, 7.2, 17.17], [4.99, 5.76, 17.76], [3.27, 8.52, 18.61], [0.99, 7.18, 18.59], [3.27, 5.88, 18.61], [0.02, 8.61, 19.37], [2.51, 7.21, 19.98], [4.2, 7.33, 20.84], [1.5, 0.0, 20.77], [1.81, 5.64, 20.82], [0.12, 5.78, 21.67], [4.88, 0.04, 22.19], [0.64, 7.13, 22.86], [3.28, 5.64, 23.51], [0.87, 4.49, 22.96], [1.44, 7.11, 24.41], [3.63, 7.2, 37.55], [0.1, 5.75, 37.54], [2.53, 5.76, 36.54], [0.98, 7.19, 36.21], [3.39, 5.75, 34.65], [0.41, 5.75, 34.69], [0.91, 7.19, 33.15], [2.45, 5.75, 32.85], [4.94, 5.75, 31.88], [3.4, 7.2, 31.59], [0.89, 5.76, 30.08], [2.88, 5.76, 30.07], [3.42, 7.2, 28.54], [4.96, 5.75, 28.29], [2.49, 5.76, 27.26], [0.94, 7.2, 27.07], [3.51, 5.73, 25.4], [0.44, 5.78, 25.56], [3.63, 1.44, 37.55], [0.1, 8.63, 37.54], [2.53, 8.63, 36.54], [0.98, 1.44, 36.21], [3.39, 8.63, 34.65], [0.41, 8.63, 34.69], [0.91, 1.44, 33.15], [2.45, 8.63, 32.85], [4.94, 8.63, 31.88], [3.4, 1.44, 31.59], [0.89, 0.0, 30.08], [2.88, 0.01, 30.06], [3.41, 1.44, 28.52], [4.96, 0.01, 28.28], [2.5, 0.01, 27.23], [0.92, 1.43, 26.95], [3.49, 0.05, 25.32], [0.41, 8.6, 25.54], [3.63, 4.32, 37.55], [0.1, 2.88, 37.54], [2.53, 2.88, 36.54], [0.98, 4.32, 36.21], [3.39, 2.87, 34.65], [0.41, 2.88, 34.69], [0.91, 4.32, 33.15], [2.45, 2.87, 32.85], [4.94, 2.88, 31.88], [3.4, 4.32, 31.59], [0.88, 2.88, 30.07], [2.88, 2.88, 30.06], [3.42, 4.32, 28.53], [4.95, 2.88, 28.26], [2.44, 2.88, 27.27], [0.92, 4.33, 26.97], [3.39, 2.9, 25.48], [0.39, 2.88, 25.49]], "relaxed_positions_A": [[4.99, 2.88, 7.25], [1.77, 2.94, 7.38], [4.05, 4.38, 7.38], [4.15, 1.32, 7.39], [2.49, 1.44, 8.27], [2.49, 4.32, 8.63], [3.26, 2.78, 9.62], [0.95, 1.43, 9.62], [3.27, 0.11, 9.62], [4.98, 2.88, 10.48], [2.49, 1.44, 11.04], [4.23, 1.57, 11.87], [1.51, 2.88, 11.87], [4.23, 4.19, 11.87], [2.49, 4.32, 12.7], [4.99, 2.88, 13.29], [0.76, 1.31, 14.11], [0.98, 4.32, 14.11], [3.25, 3.01, 14.11], [2.49, 1.44, 14.94], [2.49, 4.32, 15.52], [1.74, 0.13, 16.35], [4.01, 1.44, 16.35], [1.74, 2.75, 16.35], [4.99, 2.88, 17.17], [2.49, 1.44, 17.76], [0.75, 4.19, 18.59], [3.48, 2.89, 18.6], [0.74, 1.58, 18.58], [2.49, 4.32, 19.4], [5.0, 2.88, 20.01], [1.78, 2.99, 20.82], [4.04, 4.34, 20.88], [4.15, 1.36, 20.86], [2.43, 1.39, 21.71], [2.58, 4.4, 22.21], [3.31, 2.95, 23.37], [0.98, 1.39, 22.91], [3.36, 0.24, 23.27], [0.27, 2.92, 23.5], [2.49, 7.2, 7.25], [4.26, 7.26, 7.38], [1.55, 0.06, 7.38], [1.66, 5.63, 7.39], [4.98, 5.76, 8.27], [4.98, 0.0, 8.63], [0.77, 7.09, 9.62], [3.44, 5.75, 9.62], [0.78, 4.42, 9.62], [2.49, 7.2, 10.48], [4.99, 5.76, 11.04], [1.74, 5.89, 11.87], [4.01, 7.2, 11.87], [1.74, 8.51, 11.87], [4.99, 8.64, 12.7], [2.49, 7.2, 13.29], [3.25, 5.63, 14.11], [3.47, 8.64, 14.11], [0.76, 7.33, 14.11], [4.99, 5.76, 14.94], [4.99, 8.64, 15.52], [4.23, 4.45, 16.35], [1.51, 5.76, 16.35], [4.23, 7.07, 16.35], [2.49, 7.2, 17.17], [4.99, 5.76, 17.76], [3.27, 8.51, 18.56], [0.99, 7.19, 18.56], [3.26, 5.88, 18.57], [0.01, 8.62, 19.36], [2.49, 7.21, 19.98], [4.2, 7.32, 20.78], [1.51, 0.03, 20.72], [1.78, 5.63, 20.76], [0.09, 5.77, 21.68], [4.89, 0.04, 22.14], [0.7, 7.16, 22.77], [3.36, 5.67, 23.37], [0.87, 4.49, 22.92], [1.37, 7.15, 24.37], [3.61, 7.21, 37.45], [0.08, 5.76, 37.44], [2.51, 5.76, 36.44], [0.96, 7.2, 36.11], [3.36, 5.76, 34.55], [0.39, 5.76, 34.59], [0.89, 7.2, 33.05], [2.43, 5.76, 32.75], [4.92, 5.76, 31.78], [3.38, 7.21, 31.49], [0.88, 5.76, 29.99], [2.88, 5.77, 29.98], [3.39, 7.21, 28.46], [4.92, 5.76, 28.2], [2.45, 5.78, 27.16], [0.88, 7.21, 27.0], [3.47, 5.75, 25.3], [0.41, 5.8, 25.48], [3.61, 1.45, 37.45], [0.08, 8.64, 37.44], [2.51, 8.64, 36.44], [0.96, 1.45, 36.11], [3.36, 8.64, 34.55], [0.39, 8.64, 34.59], [0.89, 1.45, 33.05], [2.43, 8.64, 32.75], [4.92, 8.64, 31.78], [3.38, 1.45, 31.49], [0.88, 0.01, 29.99], [2.88, 0.01, 29.98], [3.38, 1.45, 28.44], [4.92, 0.02, 28.2], [2.46, 0.0, 27.13], [0.89, 1.43, 26.86], [3.45, 0.06, 25.25], [0.39, 8.6, 25.44], [3.61, 4.33, 37.45], [0.08, 2.88, 37.44], [2.51, 2.88, 36.44], [0.96, 4.32, 36.11], [3.36, 2.88, 34.55], [0.39, 2.88, 34.59], [0.89, 4.32, 33.05], [2.43, 2.88, 32.75], [4.92, 2.88, 31.78], [3.38, 4.33, 31.49], [0.88, 2.89, 29.97], [2.88, 2.89, 29.97], [3.39, 4.33, 28.45], [4.91, 2.89, 28.17], [2.4, 2.89, 27.21], [0.89, 4.34, 26.88], [3.35, 2.9, 25.44], [0.4, 2.89, 25.42]], "largest_force_eV_per_A": 0.061}, "notes_on_the_results": {"warnings": ["The joined cell has rearranged, moving an atom of Ga in Ga₂O₃ by 1.2 Å, and another search could end elsewhere.", "The crystals have begun to react or mix, and the values include that. These atoms have lost at least half of their shortest bonds to their own crystal, and are bonded to the other: 1 Ga of Ga₂O₃ (from O to N)."]}, "run_times": ["structure search with the learned potential PET-MAD and D3 (134 atoms): 396 s on 16 vCPUs (AMD EPYC).", "r²SCAN+rVV10 potentials and edges of a bulk crystal in our DFT code (10 atoms): 5 s on 16 vCPUs (AMD EPYC).", "HSE06 band edges of a bulk crystal in our DFT code (10 atoms): 7 s on 16 vCPUs (AMD EPYC).", "r²SCAN+rVV10 relaxation of a slab in our DFT code, 7 runs (54 to 134 atoms): 54 to 948 s each on 16 vCPUs (AMD EPYC, Intel Xeon).", "r²SCAN+rVV10 single point of a slab in our DFT code, 7 runs (54 to 134 atoms): 39 to 809 s each on 16 vCPUs (AMD EPYC, Intel Xeon)."]}